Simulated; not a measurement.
{"formula": "CrPTe", "space_group": "P2_13", "property": "orbital make-up of the electronic states", "method": {"name": "r²SCAN, with Löwdin's projections of the states", "program": "our DFT code", "known_error": "In our tests on 61 crystals, our DFT code and VASP agreed within 0.05 eV on a centre and 1 point on a share nine times in ten, but another choice of orbitals often changes a share by 10 to 60% of itself, and typically moves a centre by 0.1 eV, or by 0.3 for an early metal's d and 0.7 for a metal's p."}, "notes": ["Our DFT code projects the states on free atoms' orbitals, made orthogonal by Löwdin's method, and our own script averages over energy, so counts and shares are approximate.", "A shell's centre is the mean energy of the middle 80% of its filled states, over all its element's atoms, and its marks are the means around their 10% and 90% points. Its count includes its share of the bonds, so a formally empty shell has one too.", "Energies are from the valence-band top, and states are counted down to −17 eV. A shell may have gaps between its marks, so its centre is a mean and needn't be a level. Weight in a distant band can pull a mark far out, and the centre too.", "The shares of the highest filled and the lowest empty state are means over any states that are degenerate with them. Those within 0.3 eV can differ, since a flatter band nearby can outweigh that state.", "The rest of the states lies in shells that aren't named, such as most elements' outer s, or in no orbital, as between the atoms. Most metals' empty p shells aren't projected on, so their neighbours' counts and shares take in part of that weight.", "These states are calculated without spin–orbit coupling, which would split Te 5p.", "The remaining notes are on the crystal's structure and ground state.", "r²SCAN can choose the wrong magnetic order, or give one to a crystal that really has none."], "caution": "The crystal's structure or ground state is in some doubt; see the notes after the results.", "values": {"filled_shells": {"Cr 3d": {"electrons_per_atom": 4.8, "centre_eV": -1.89, "lower_mark_eV": -4.3, "upper_mark_eV": -1.0}, "P 3p": {"electrons_per_atom": 3.8, "centre_eV": -2.67, "lower_mark_eV": -5.7, "upper_mark_eV": -0.8}, "Te 5s": {"electrons_per_atom": 1.8, "centre_eV": -11.35, "lower_mark_eV": -12.9, "upper_mark_eV": -7.1}, "Te 5p": {"electrons_per_atom": 4.2, "centre_eV": -3.08, "lower_mark_eV": -6.2, "upper_mark_eV": -0.8}}, "shares_within_0.3_eV_of_the_valence_band_top_percent": {"Te 5p": 39, "P 3p": 34, "Cr 3d": 19, "Te 5s": 1, "the rest": 8}, "shares_within_0.3_eV_of_the_conduction_band_bottom_percent": {"Cr 3d": 58, "Te 5p": 14, "P 3p": 11, "Te 5s": 5, "the rest": 13}, "shares_of_the_highest_filled_state_percent": {"Te 5p": 43, "P 3p": 37, "Cr 3d": 12, "the rest": 8}, "shares_of_the_lowest_empty_state_percent": {"Cr 3d": 65, "Te 5p": 10, "P 3p": 6, "Te 5s": 4, "the rest": 14}, "other_spins_edge_below_the_valence_band_top_eV": 0.26, "other_spins_edge_above_the_conduction_band_bottom_eV": 0.3, "top_and_bottom_have_opposite_spins": false}, "structure": {"cell": {"a": 6.247}, "sites": [["Cr", "4a", 0.024, 0.024, 0.024], ["P", "4a", 0.6148, 0.6148, 0.6148], ["Te", "4a", 0.3833, 0.3833, 0.3833]], "relaxed_in": "r²SCAN", "starting_structure": "a guess, made by putting other elements into a known structure and scaling its cell"}, "ground_state": {"method": "r²SCAN", "program": "our DFT code", "energy_above_hull_meV_per_atom": 61, "magnetic_order": "ferromagnetic"}, "notes_on_the_results": {"notes": ["The remaining notes are on the crystal's structure and ground state.", "Without a U, the gap in r²SCAN of a compound with moments on an open d shell can be several times too narrow."]}, "run_times": {"this_property": ["Our DFT code, r²SCAN single point with density of states (12 atoms, 5×5×5 k-mesh, 9×9×9 k-mesh for the density of states, spin-polarised): 35 s on 16 vCPUs (AMD EPYC)."]}}